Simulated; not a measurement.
{"reaction": "ScBr3 + Ga(CH3)3 → Sc(CH3)Br2 + Ga(CH3)2Br", "what": "Exchange of ligands in the gas: Br on Sc changes places with CH3 on the Ga of Ga(CH3)3.", "about": "One reaction of two uncharged molecules in the gas. The first is a precursor for atomic layer or chemical vapour deposition, a fragment of one or the product of its earlier exchanges, and the other a co-reactant, etchant, by-product or radical that it may meet. Such reactions run where doses overlap, and are only analogues of those on a surface. The reaction was listed by rule, so the same pair may react faster in another way, and its molecules may never have been made. Each is taken as a monomer, though some, such as BH3 and many of Al's, dimerise. Formulas show which atoms are joined, and no multiple bonds.", "method": {"program": "PySCF 2.15.1, in Gaussian basis sets with density fitting. Elements beyond Kr have scalar-relativistic core potentials, and lighter ones no relativity.", "search": "The learned potential OrbMol-v2 searched each molecule's shapes, conformers and spins. It sought the path from random guesses with the bonds half made, and by drawing the free molecules together, and followed each saddle down on both sides. Isomers of one complex are taken to interconvert freely.", "structures": "The lowest few forms of each molecule and the lowest path's saddles were relaxed in ωB97X-D3(BJ), in def2-TZVP with def2-SVP on C and H. So were that path's intermediates, and the reactants' complex and the deepest one where the potential binds them by over 34 kJ/mol, in one whole spin. That functional also gave the harmonic vibrations (by finite differences), the dipoles, the Mayer bond orders and the Hirshfeld charges, whose free atoms are spherical, spin-restricted Hartree–Fock ones.", "energies": "Single points on those structures in def2-TZVPD, with no counterpoise correction. ωB97M-V is the main method, and each molecule has the spin that is lowest in it. Open shells are unrestricted, and so is a singlet saddle, pair's complex or molecule with a partly filled d shell, where ωB97X-D3(BJ) finds that lower. Those states were tested for stability only in that functional, from which the others start. The d⁰ molecules of Cr, Ru and Os were tested too, unless a doubt says otherwise, but are taken as open shells only where all four functionals prefer that by 8 kJ/mol or more, since exact exchange favours it. Other singlet molecules are restricted and untested. r²SCAN has no exact exchange, and usually puts barriers too low. Spin–orbit coupling is left out, but for the levels of free O, OH and halogen atoms, which are from separate first-order PBE0 runs in our DFT code.", "CCSD(T)": "On restricted Hartree–Fock orbitals with a frozen core, in def2-TZVPP, plus MP2's change on going to def2-QZVPP. It isn't extrapolated to a complete basis. Transition metals' outer s and p shells, and the d shells of Ga to Br and In to I, are correlated in these valence bases with no counterpoise correction, which overbinds their saddles and complexes (by up to 26 kJ/mol, or 39%, in a few tests in MP2).", "thermal_terms": "Ideal gases at 1 bar, of rigid rotors with unscaled harmonic vibrations, each in one conformer. The entropy of modes under about 100 cm⁻¹ is damped by Grimme's formula. All the methods share these terms.", "rates": "Transition-state theory from the free reactants over each saddle, with Eckart's tunnelling. That is in series with their meeting, as hard spheres 5 Å across, and with the products' parting, by detailed balance with such a meeting (or for a single product, with its falling apart at kT/h). They're forward rates, in the limit of high pressure, with any complex in a steady state. An error of 10 kJ/mol changes one eightfold at 300 °C. The shared entropies' error can be tenfold too, and isn't in the spread."}, "known_errors": ["Against measurements on small molecules, ωB97M-V missed three of our five marks. Its reaction enthalpies are off by 7 kJ/mol on average (8%) in 27 cases with no transition metal, which passed, and by 20 (24%) in 14 with one, which missed. Its 16 rates of abstraction are off threefold on average, which passed. Its 12 other rates are off twentyfold, and their changes between like cases by 106%, which missed. The worst are its only two of transition metals: Ti(NMe2)4 with NH3 is ten million times too slow, for no known reason, and Fe(CO)4 with H2, which changes spin, 20,000 times too fast. Its 20 activation energies are off by 7 kJ/mol (42%), which missed. In that order CCSD(T), which lacks that Ti case, is off by 6%, 16%, elevenfold, eightfold and 21%. Four more cases have no calculated rate. Nearly all the rates are of silanes and germanes, and none is of Mo, W, Ru, Rh or Ir, nor of an exchange between centres, a silylation, an addition to an oxo or a transfer of O.", "In 47 random cases with a rate, most of them small, a separate search from other random starts gave one over ten times higher in 1 (2%), by 300,000 times, and over ten times lower in 2.", "DFT refines only the potential's lowest saddle for a stage, unless that fails. "], "molecules": {"ScBr3": {"spin": "singlet", "reacting_bonds": ["Sc–Br 2.41 Å, order 1.12"], "charges_e": ["Sc +0.59"], "dipole_D": 0.01, "symmetry_number": 6}, "Ga(CH3)3": {"spin": "singlet", "reacting_bonds": ["Ga–C 1.97 Å, order 1.03"], "charges_e": ["Ga +0.52"], "dipole_D": 0.0, "symmetry_number": 6}, "Sc(CH3)Br2": {"spin": "singlet", "reacting_bonds": ["Sc–C 2.13 Å, order 1.09"], "charges_e": ["Sc +0.67"], "dipole_D": 1.66, "symmetry_number": 2}, "Ga(CH3)2Br": {"spin": "singlet", "reacting_bonds": ["Ga–Br 2.31 Å, order 1.02"], "charges_e": ["Ga +0.50"], "dipole_D": 2.99, "symmetry_number": 2}}, "reaction_enthalpy_at_298_K_kJ_mol": {"ωB97M-V": 53.0, "PW6B95-D3(BJ)": 56.5, "PBE0-D3(BJ)": 55.3, "r²SCAN-D4": 58.4, "CCSD(T)": 63.3, "range": "10.3 kJ/mol, 18% of their mean size", "signs": "agree"}, "of_which_zero_point_kJ_mol": -3.5, "reaction_entropy_at_298_K_J_mol_K": 25.0, "ωB97M-V_reaction_free_energy_at_1_bar_kJ_mol": {"100 °C": 43.6, "200 °C": 40.7, "300 °C": 37.8, "400 °C": 34.8}, "paths": [{"whole_spin": "singlet", "tries": 64, "path": "The lowest found. A lower one may exist.", "stages": [{"no_barrier": "On the potential the free reactants can fall together into an intermediate with both the old and the new bonds with no barrier. ωB97X-D3(BJ) single points at 24 places on that approach, from +2 to -164 kJ/mol over those molecules in their lowest spins, show none over 4 kJ/mol, though one between two of them wouldn't show, and that functional and basis tend to bind more than ωB97M-V does."}, {"no_barrier": "On the potential the free products can fall together into an intermediate with both the old and the new bonds with no barrier. ωB97X-D3(BJ) single points at 25 places on that approach, from +2 to -223 kJ/mol over those molecules in their lowest spins, show none over 4 kJ/mol, though one between two of them wouldn't show, and that functional and basis tend to bind more than ωB97M-V does."}], "lowest_complexes_found": [{"what": "an intermediate with both the old and the new bonds", "enthalpy_over_the_free_reactants_at_298_K_kJ_mol": {"ωB97M-V": -120.5, "PW6B95-D3(BJ)": -121.6, "PBE0-D3(BJ)": -125.5, "r²SCAN-D4": -125.5, "range": "5.0 kJ/mol, 4% of their mean size", "signs": "agree"}, "entropy_at_298_K_J_mol_K": -177.2, "parting": ["Sc–Br 2.51 Å, order 0.81", "Ga–C 2.12 Å, order 0.57"], "forming": ["Sc–C 2.26 Å, order 0.63", "Ga–Br 2.59 Å, order 0.33"], "charge_on_the_first_reactants_atoms_e": -0.11}, {"what": "the reactants' complex", "enthalpy_over_the_free_reactants_at_298_K_kJ_mol": {"ωB97M-V": -79.6, "PW6B95-D3(BJ)": -79.7, "PBE0-D3(BJ)": -83.0, "r²SCAN-D4": -82.8, "range": "3.4 kJ/mol, 4% of their mean size", "signs": "agree"}, "entropy_at_298_K_J_mol_K": -149.9, "parting": ["Sc–Br 2.43 Å, order 1.07", "Ga–C 2.02 Å, order 0.86"], "forming": ["Sc–C 2.41 Å, order 0.48", "Ga–Br 5.42 Å, order 0.00"], "charge_on_the_first_reactants_atoms_e": -0.31}]}], "rates": {"no_saddle": "The methods enter only by the reaction's free energy, so their agreement says nothing of the rate's error.", "°C": [100, 200, 300, 400], "log10_rate_constant_cm3_per_molecule_and_s": {"ωB97M-V": [-15.8, -14.1, -13.0, -12.2], "PW6B95-D3(BJ)": [-16.2, -14.5, -13.3, -12.5], "PBE0-D3(BJ)": [-16.1, -14.4, -13.2, -12.4], "r²SCAN-D4": [-16.5, -14.7, -13.5, -12.6], "CCSD(T)": [-17.2, -15.2, -13.9, -13.0], "range": [1.4, 1.1, 0.9, 0.8]}, "ωB97M-V_log10_chance_per_collision": [-6.1, -4.5, -3.5, -2.7], "ωB97M-V_limited_at_300_°C_by": "the products' parting, so this is only a ceiling, and the need to line up can make the real rate far lower"}, "run_times": ["search over shapes, conformers and spins, with the learned potential OrbMol-v2, 4 runs (4 to 13 atoms): 17 to 19 s each on 4 vCPUs (AMD EPYC, Intel Xeon).", "ωB97X-D3(BJ) relaxations and vibrations, and single points in four functionals, in PySCF, 3 runs (4 to 10 atoms): 132 to 171 s each on 8 vCPUs (AMD EPYC).", "ωB97X-D3(BJ) relaxations and vibrations, and single points in four functionals, in PySCF (13 atoms): 341 s on 4 vCPUs (Intel Xeon).", "search for a reaction's path, with the learned potential OrbMol-v2 (17 atoms): 420 s on 16 vCPUs (AMD EPYC).", "ωB97X-D3(BJ) single points along a path, in PySCF, 2 runs (17 atoms): 688 to 689 s each on 16 vCPUs (AMD EPYC).", "ωB97X-D3(BJ) relaxation of a complex, its vibrations, and single points in four functionals, in PySCF, 2 runs (17 atoms): 2,322 to 3,906 s each on 16 vCPUs (AMD EPYC, Intel Xeon).", "CCSD(T) in a triple-zeta basis, and MP2 in that and a quadruple-zeta one, in PySCF, 3 runs (4 to 13 atoms): 346 to 657 s each on 8 vCPUs (AMD EPYC, Intel Xeon).", "CCSD(T) in a triple-zeta basis, and MP2 in that and a quadruple-zeta one, in PySCF (10 atoms): 255 s on 16 vCPUs (AMD EPYC)."]}